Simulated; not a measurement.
{"material": "amorphous Sb₁₉Ge₁₇Ga₁₄S₅₀", "family": "chalcogenide glasses", "design": {"Ge": 17, "As": 0, "Sb": 19, "Si": 0, "Ga": 14, "chalcogens": {"S": 100}}, "nominal_atomic_percent": {"Sb": 19, "Ge": 17, "Ga": 14, "S": 50.0}, "method": "One small cell of this glass, which a learned potential quenched from the melt. r²SCAN-D3 in the DFT code relaxed the atoms without spin, in a cell whose volume the potential had set, and HSE06 was run on the result. A gap lies between a cell's highest filled and lowest empty levels at Γ. The gap without tail states leaves about four orbitals per hundred atoms out of each band. The formation energy is from the elements' crystals, with no correction. The quench is many orders of magnitude faster than any real melt's, and the glass has no hydrogen or pores, so a deposited film may be denser or lighter. This composition may crystallise or unmix when it is really melted. In tests r²SCAN-D3 lowered the potential's resting cells by 20 to 75 meV/atom, so the potential's structures are approximate.", "check_against_measurements": "None of these values has been checked against measurements.", "atoms_in_the_cell": {"Ga": 11, "Ge": 14, "S": 40, "Sb": 15}, "shows_crystalline_order": false, "formation_energy_ev_per_atom": -0.338, "r2scan_gap_ev": 0.653, "r2scan_gap_without_tail_states_ev": 1.755, "hse06_gap_ev": 0.96, "hse06_gap_without_tail_states_ev": 2.18, "relaxation": {"converged": true, "steps": 18, "energy_change_ev": -3.543, "largest_force_left_ev_per_angstrom": 0.045}, "structure_from_the_learned_potential": {"cubic_cell_side_angstrom": 12.678, "positions_angstrom": {"Ga": [[9.138, 1.95, 8.975], [7.287, 5.784, 2.409], [6.432, 6.096, 6.077], [8.305, 8.537, 7.53], [4.279, 7.326, 3.389], [10.789, 8.058, 4.856], [0.262, 3.549, 11.023], [0.896, 8.487, 3.869], [4.319, 1.5, 12.631], [0.285, 1.885, 7.913], [0.861, 1.662, 1.407]], "Ge": [[10.282, 5.669, 4.961], [7.215, 3.657, 11.912], [9.867, 6.237, 0.655], [6.25, 2.166, 2.93], [12.662, 7.144, 11.169], [8.017, 2.264, 4.733], [12.349, 11.699, 2.687], [5.997, 11.506, 1.272], [6.386, 2.555, 6.616], [10.738, 2.351, 3.998], [10.702, 1.133, 12.381], [2.305, 6.504, 8.807], [4.373, 8.318, 8.421], [9.569, 8.698, 10.989]], "S": [[2.12, 6.678, 3.424], [0.248, 1.271, 3.588], [7.33, 3.188, 8.516], [0.742, 8.076, 9.308], [0.416, 12.268, 0.568], [6.585, 9.912, 8.137], [0.283, 1.452, 10.119], [4.749, 9.227, 2.054], [5.246, 7.868, 5.36], [7.685, 6.441, 7.89], [9.67, 1.306, 1.958], [8.943, 12.389, 8.843], [3.082, 10.064, 7.574], [4.109, 9.07, 10.713], [8.262, 7.791, 1.868], [12.039, 3.075, 0.44], [8.514, 6.713, 11.255], [1.799, 10.512, 3.261], [8.495, 4.307, 1.187], [6.529, 1.676, 0.624], [11.475, 8.779, 12.185], [0.989, 12.662, 6.802], [10.804, 2.672, 7.308], [2.865, 2.798, 1.197], [3.845, 11.952, 0.401], [8.012, 5.232, 4.537], [4.99, 4.322, 6.268], [0.075, 8.447, 6.039], [8.936, 9.17, 5.436], [4.234, 1.945, 10.432], [11.448, 4.482, 3.476], [11.555, 8.491, 2.781], [1.65, 6.576, 12.529], [9.293, 2.712, 11.133], [5.11, 5.644, 2.03], [8.012, 10.078, 11.783], [11.482, 5.308, 10.644], [5.516, 12.66, 3.381], [10.195, 8.997, 8.865], [2.01, 3.21, 7.279]], "Sb": [[3.243, 0.598, 4.376], [6.178, 11.039, 5.902], [2.626, 9.698, 0.904], [5.407, 12.565, 9.778], [2.916, 10.998, 9.828], [1.131, 5.391, 6.62], [4.701, 0.535, 7.01], [11.179, 11.52, 9.275], [9.424, 11.657, 2.647], [2.613, 4.872, 11.015], [6.708, 8.119, 12.555], [8.749, 12.388, 5.388], [3.891, 3.331, 3.611], [11.039, 5.178, 7.508], [11.704, 11.332, 6.4]]}}, "structure_relaxed_by_dft": {"cubic_cell_side_angstrom": 12.678, "positions_angstrom": {"Ga": [[9.267, 1.898, 8.962], [7.569, 5.919, 2.359], [6.626, 6.151, 5.954], [8.242, 8.637, 7.273], [4.569, 7.501, 3.265], [11.015, 8.039, 4.685], [0.421, 3.609, 11.215], [1.279, 8.821, 4.015], [3.961, 1.591, 0.095], [0.223, 1.623, 7.99], [0.662, 1.417, 1.799]], "Ge": [[10.49, 5.665, 4.915], [7.251, 3.659, 11.897], [10.083, 6.103, 0.321], [5.985, 2.155, 3.108], [12.59, 7.114, 11.12], [8.101, 2.03, 4.537], [12.051, 11.318, 3.17], [6.043, 11.693, 1.566], [6.707, 2.636, 6.53], [10.432, 2.513, 3.486], [10.706, 1.014, 12.234], [2.43, 6.411, 8.877], [4.595, 8.086, 8.497], [9.35, 8.587, 10.921]], "S": [[2.386, 7.058, 3.277], [12.375, 1.347, 3.931], [7.449, 3.151, 8.531], [0.691, 7.882, 9.24], [0.406, 11.947, 1.023], [6.694, 10.132, 7.886], [0.116, 1.577, 10.203], [5.125, 9.393, 1.885], [5.445, 7.901, 5.281], [7.814, 6.513, 7.782], [9.438, 1.223, 1.742], [8.979, 12.367, 8.792], [3.257, 9.739, 7.447], [4.175, 9.011, 10.681], [8.36, 7.932, 1.748], [12.037, 2.768, 0.493], [8.485, 6.573, 11.195], [2.426, 10.767, 3.703], [8.586, 4.299, 1.065], [6.153, 1.995, 0.788], [11.268, 8.758, 12.032], [0.936, 12.287, 7.19], [10.838, 2.477, 7.257], [2.632, 2.553, 1.65], [4.031, 11.944, 0.154], [8.204, 5.32, 4.464], [5.198, 4.33, 6.195], [0.132, 8.777, 6.069], [9.153, 9.19, 5.262], [3.858, 2.032, 10.574], [11.28, 4.607, 3.107], [11.978, 8.794, 2.74], [1.444, 6.72, 12.64], [9.326, 2.63, 11.12], [5.382, 5.819, 1.944], [7.81, 10.014, 11.568], [11.396, 5.218, 10.816], [5.008, 0.121, 3.406], [10.051, 8.851, 8.795], [1.953, 2.87, 7.148]], "Sb": [[2.768, 1.337, 5.163], [5.95, 10.919, 5.665], [2.532, 10.253, 1.305], [5.045, 0.023, 9.721], [2.823, 10.767, 9.614], [1.206, 5.219, 6.718], [4.976, 0.627, 6.892], [11.073, 11.143, 9.019], [9.35, 11.535, 2.492], [2.646, 5.035, 11.298], [6.566, 8.087, 12.666], [8.605, 12.2, 5.195], [3.91, 3.716, 3.939], [11.05, 4.981, 7.473], [11.667, 11.103, 6.164]]}}, "run_times": ["a learned potential's quench at 0.5 K/ps in LAMMPS, 4 melts to a run, 4 runs (400 atoms): 8,213 to 8,351 s each on 4 vCPUs (AMD EPYC).", "a learned potential's quench of 6 small cells in LAMMPS (80 atoms): 334 s on 4 vCPUs (AMD EPYC).", "r²SCAN-D3 relaxation, 6 runs (78 to 80 atoms): 86 to 287 s each on 16 vCPUs (AMD EPYC, Intel Xeon).", "r²SCAN-D3 single point, 6 runs (78 to 80 atoms): 7 to 19 s each on 16 vCPUs (AMD EPYC, Intel Xeon).", "HSE06 single point, 6 runs (78 to 80 atoms): 17 to 60 s each on 16 vCPUs (AMD EPYC, Intel Xeon)."]}